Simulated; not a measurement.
{"property": "how strain changes a point defect's energies", "host": "zinc-blende GaAs", "formula": "GaAs", "defect": "Ru on a site of Ga", "symbol": "Ru_Ga", "method": "Plane-wave PAW DFT, in a supercell of 256 sites with one k-point away from Γ, Gaussian smearing of 0.01 eV and no symmetry, at 0 K and without vibrations, dispersion or spin–orbit coupling. Each charge starts from its own lowest site, structure and spin, which a search of many sites, rebonded shapes and random moves had found in r²SCAN and HSE06, without strain. Other low shapes or spins were tried again here, and any that came lower was taken. HSE06 relaxed the atoms to 0.005 eV/Å without strain, and to 0.01 at each strain of the series. DD-r²SCAN and r²SCAN each moved the atoms again, without strain. Each method has its own lattice and elastic constants, and its cutoff's middle is 390 eV in HSE06, 450 eV in DD-r²SCAN and 450 eV in r²SCAN. DD-r²SCAN is a dielectric-dependent global hybrid on r²SCAN, whose 8.6% of exact exchange is the inverse of r²SCAN's optical permittivity. G₀W₀ gives only the slope of the host's gap, on r²SCAN's orbitals and lattice and among 6×6×6 k-points, and warned that its gap or screening isn't converged. Each relaxed cell was searched for lower electronic states, with an open shell's net spin held. A strained one starts from the unstrained structure and magnetic order, so another form may come lower under strain. Dipoles come from the stress less the perfect supercell's, averaged over the defect's own symmetry. Charged formation energies have Kumagai and Oba's correction, with r²SCAN's static permittivity and its slope in the strain. Their dipoles take the band edge's own slope, in place of the program's estimated offset.", "known_error": "Against measurements, and as a share of their mean size, HSE06 missed the volumes of 12 dopants in Si, Ge, GaAs and diamond by 20% on average, the pressure shifts of 16 levels in Si, Ge, GaAs and InP by 19%, and the traceless dipoles of 6 defects in Si and diamond by 26%, with every clear sign right. Most of those levels' shifts are largely the band's own. No other host was checked, and so no oxide or nitride.", "definitions": "Strain and stress are positive in tension. The conventional cell's a lies along x and its b in the plane of x and y, and tensors are listed as xx, yy, zz, yz, xz and xy. The elastic dipole is minus the formation energy's slope in the strain, with the atoms' chemical potentials fixed. The relaxation volume is that energy's slope in the pressure, where 1 Å³ is 6.24 meV/GPa. It's the crystal's change of volume at a fixed number of sites. An atom's listed neighbours are only its nearest, and may leave out bonds that are over about a tenth longer. A charged defect's values depend on where its electrons go, and have the Fermi level tied to the valence band's top unless they name the conduction band. Where a strain splits either edge, dipoles and slopes take its mean, while the series takes the highest valence state and the lowest conduction one. Under biaxial strain the crystal is a film on the named plane with a free face, and under uniaxial stress a bar along the named direction with free sides, both by linear elasticity. Slopes are for the printed orientation under each equivalent plane or direction. The series takes at each sign the one that lowers the energy most, as if the defect could turn. Each charge is oriented and turned by itself, so the difference of two charges' printed slopes needn't be a level's.", "notes": ["At the charge -1: Another spin lay close in the search, so the spin is uncertain.", "At a biaxial strain of +1% in HSE06, the charge -1 may have changed its form, as an atom moved 0.17 Å and its energy is 36 meV lower than the stresses account for."], "host_crystal": {"space_group": "F-43m", "a_b_c_Å": {"HSE06": [5.684, 5.684, 5.684], "DD-r²SCAN": [5.658, 5.658, 5.658], "r²SCAN": [5.668, 5.668, 5.668]}, "volume_per_atom_Å3": {"HSE06": 22.95, "DD-r²SCAN": 22.64, "r²SCAN": 22.76}, "bulk_modulus_GPa": {"HSE06": 72, "DD-r²SCAN": 75, "r²SCAN": 72}, "elastic_constants_in_HSE06_GPa": {"C11": 117, "C12": 50, "C44": 60}, "band_gap_eV": {"HSE06": 1.28, "DD-r²SCAN": 1.4, "r²SCAN": 0.96}, "gap_under_pressure_meV_per_GPa": {"HSE06": 117.0, "DD-r²SCAN": 113.9, "r²SCAN": 110.7, "G₀W₀": 123.9}, "dipole_to_add_per_unit_charge_for_the_conduction_band_in_HSE06_eV": [8.4, 8.4, 8.4, 0.0, 0.0, 0.0]}, "states": [{"charge": 1, "net_spin_μB": 0, "structure_in_HSE06": {"point_group_within_0.04_Å": "-43m", "in_words": "One Ru has 4 As at 2.37 Å, and lies on a site of Ga, which in the perfect crystal has 4 neighbours at a mean 2.46 Å.", "nearest_atoms_Å": ["Ru 0.00 0.00 0.00", "As -1.37 -1.37 -1.37", "As 1.37 1.37 -1.37", "As 1.37 -1.37 1.37", "As -1.37 1.37 1.37"]}, "Bader_charges_and_volumes_in_HSE06": "Ru +0.06 e and 21.5 Å³; the perfect host's As -0.82 e and 29.4 Å³; the perfect host's Ga +0.82 e and 16.5 Å³", "elastic_dipole_eV": {"HSE06": [-1.4, -1.4, -1.4, 0.0, 0.0, 0.0], "DD-r²SCAN": [-1.2, -1.2, -1.2, 0.0, 0.0, 0.0], "r²SCAN": [-1.1, -1.1, -1.1, 0.0, 0.0, 0.0]}, "relaxation_volume_Å3": {"HSE06": -3.2, "DD-r²SCAN": -2.5, "r²SCAN": -2.4}, "relaxation_volume_with_the_Fermi_level_at_the_conduction_band_Å3": {"HSE06": 15.6, "DD-r²SCAN": 15.7, "r²SCAN": 15.4}, "slopes_of_the_formation_energy": {"meV_per_%_of_biaxial_strain": {"(0 0 1), (0 1 0), (1 0 0)": {"HSE06": 16, "DD-r²SCAN": 13, "r²SCAN": 12}}, "meV_per_%_of_strain_under_uniaxial_stress": {"[1 1 0], [1 -1 0], [1 0 -1], [0 1 1], [0 1 -1], [1 0 1]": {"HSE06": 8, "DD-r²SCAN": 7, "r²SCAN": 6}}}}, {"charge": 0, "net_spin_μB": 1, "structure_in_HSE06": {"point_group_within_0.04_Å": "mm2", "in_words": "One Ru has 4 As at 2.38 to 2.40 Å, and lies on a site of Ga, which in the perfect crystal has 4 neighbours at a mean 2.46 Å. The largest moments, in μB, are 0.58 on Ru.", "nearest_atoms_Å": ["Ru 0.00 0.00 0.00", "As 1.45 1.34 -1.34", "As 1.45 -1.34 1.34", "As -1.22 1.46 1.46", "As -1.22 -1.46 -1.46"]}, "Bader_charges_and_volumes_in_HSE06": "Ru +0.09 e and 21.7 Å³", "elastic_dipole_eV": {"HSE06": [-3.7, -0.7, -0.7, 3.4, 0.0, 0.0], "DD-r²SCAN": [-3.4, -0.5, -0.5, 3.4, 0.0, 0.0], "r²SCAN": [-3.2, -0.4, -0.4, 3.3, 0.0, 0.0]}, "relaxation_volume_Å3": {"HSE06": -3.8, "DD-r²SCAN": -3.0, "r²SCAN": -3.0}, "slopes_of_the_formation_energy": {"meV_per_%_of_biaxial_strain": {"(0 0 1), (0 1 0)": {"HSE06": 38, "DD-r²SCAN": 34, "r²SCAN": 32}, "(1 0 0)": {"HSE06": -16, "DD-r²SCAN": -20, "r²SCAN": -19}}, "meV_per_%_of_strain_under_uniaxial_stress": {"[1 1 0], [1 -1 0], [1 0 -1], [1 0 1]": {"HSE06": 18, "DD-r²SCAN": 17, "r²SCAN": 16}, "[0 1 1]": {"HSE06": -42, "DD-r²SCAN": -44, "r²SCAN": -42}, "[0 1 -1]": {"HSE06": 27, "DD-r²SCAN": 25, "r²SCAN": 24}}}}, {"charge": -1, "net_spin_μB": 2, "structure_in_HSE06": {"point_group_within_0.04_Å": "3m", "in_words": "One Ru has 4 As at 2.38 to 2.42 Å, and lies on a site of Ga, which in the perfect crystal has 4 neighbours at a mean 2.46 Å. The largest moments, in μB, are 1.22 on Ru.", "nearest_atoms_Å": ["Ru 0.00 0.00 0.00", "As 1.37 -1.37 1.37", "As -1.34 -1.50 -1.34", "As 1.50 1.34 -1.34", "As -1.34 1.34 1.50"]}, "Bader_charges_and_volumes_in_HSE06": "Ru +0.08 e and 22.3 Å³", "elastic_dipole_eV": {"HSE06": [-0.8, -0.8, -0.8, 2.2, -2.2, 2.2], "DD-r²SCAN": [-0.6, -0.6, -0.6, 2.2, -2.2, 2.2], "r²SCAN": [-0.6, -0.6, -0.6, 2.1, -2.1, 2.1]}, "relaxation_volume_Å3": {"HSE06": -1.8, "DD-r²SCAN": -1.2, "r²SCAN": -1.3}, "relaxation_volume_with_the_Fermi_level_at_the_conduction_band_Å3": {"HSE06": -20.6, "DD-r²SCAN": -19.4, "r²SCAN": -19.0}, "slopes_of_the_formation_energy": {"meV_per_%_of_biaxial_strain": {"(0 0 1), (0 1 0), (1 0 0)": {"HSE06": 9, "DD-r²SCAN": 6, "r²SCAN": 7}}, "meV_per_%_of_strain_under_uniaxial_stress": {"[1 1 0], [1 0 -1], [0 1 1]": {"HSE06": -18, "DD-r²SCAN": -19, "r²SCAN": -18}, "[1 -1 0], [0 1 -1], [1 0 1]": {"HSE06": 27, "DD-r²SCAN": 26, "r²SCAN": 25}}}}], "levels": [{"transition": "(+1/0)", "above_the_valence_band_eV": {"HSE06": 0.67, "DD-r²SCAN": 0.7, "r²SCAN": 0.58}, "growth_of_its_distance_from_the_valence_band_meV_per_GPa": {"HSE06": -4, "DD-r²SCAN": -3, "r²SCAN": -4}, "growth_of_its_distance_from_the_conduction_band_meV_per_GPa": {"HSE06": 121, "DD-r²SCAN": 117, "r²SCAN": 114}}, {"transition": "(0/-1)", "above_the_valence_band_eV": {"HSE06": 1.06, "DD-r²SCAN": 1.09, "r²SCAN": 0.94}, "growth_of_its_distance_from_the_valence_band_meV_per_GPa": {"HSE06": 12, "DD-r²SCAN": 12, "r²SCAN": 10}, "growth_of_its_distance_from_the_conduction_band_meV_per_GPa": {"HSE06": 105, "DD-r²SCAN": 102, "r²SCAN": 100}}], "agreement_of_the_methods": "Each of the defect's volumes and slopes has 3 methods. Of the 18 that aren't close to zero, they agree on every sign, and their range is a median 14% of the largest size. They agree on the order of the charges' volumes.", "series_in_HSE06": {"hydrostatic_pressure": {"volume_change_%": [-1.5, 0.0, 1.5], "pressure_GPa": [1.12, 0.0, -1.04], "band_gap_eV": [1.413, 1.285, 1.158], "charge_+1": {"change_in_formation_energy_meV": [-22, 0, 22], "the_same_at_the_conduction_band_meV": [107, 0, -104], "mean_distance_from_Ru_to_its_4_nearest_As_Å": [2.363, 2.371, 2.378]}, "charge_0": {"change_in_formation_energy_meV": [-26, 0, 26], "mean_distance_from_Ru_to_its_4_nearest_As_Å": [2.381, 2.389, 2.397]}, "charge_-1": {"change_in_formation_energy_meV": [-12, 0, 11], "mean_distance_from_Ru_to_its_4_nearest_As_Å": [2.398, 2.407, 2.416]}, "(+1/0)_above_the_valence_band_eV": [0.662, 0.666, 0.669], "(0/-1)_above_the_valence_band_eV": [1.069, 1.055, 1.041]}, "biaxial_strain_on_(0 0 1)_unless_another_is_named": {"strain_%": [-2.0, -1.0, 0.0, 1.0, 2.0], "stress_GPa": [-2.67, -1.29, 0.0, 1.2, 2.32], "volume_change_per_unit_strain": 1.15, "band_gap_eV": [1.392, 1.342, 1.285, 1.114, 0.947], "rise_of_the_valence_top_beyond_its_mean_slope_meV": [82, 39, 0, 72, 141], "what_spin–orbit_coupling_would_add_to_that_rise_meV": [1, 1, 0, -29, -48], "charge_+1": {"change_in_formation_energy_meV": [41, 20, 0, 87, 168], "the_same_at_the_conduction_band_meV": [149, 78, 0, -84, -170], "mean_distance_from_Ru_to_its_4_nearest_As_Å": [2.359, 2.365, 2.371, 2.377, 2.382]}, "charge_0": {"plane": ["(0 0 1)", "(0 0 1)", null, "(1 0 0)", "(1 0 0)"], "change_in_formation_energy_meV": [-135, -53, 0, -16, -32], "mean_distance_from_Ru_to_its_4_nearest_As_Å": [2.377, 2.383, 2.389, 2.396, 2.402]}, "charge_-1": {"change_in_formation_energy_meV": [-160, -69, 0, -133, -260], "mean_distance_from_Ru_to_its_4_nearest_As_Å": [2.394, 2.401, 2.407, 2.416, 2.424]}, "(+1/0)_above_the_valence_band_eV": [0.49, 0.593, 0.666, 0.563, 0.467], "(0/-1)_above_the_valence_band_eV": [1.031, 1.039, 1.055, 0.938, 0.828]}, "uniaxial_stress_along_[1 1 0]_unless_another_is_named": {"strain_%": [-1.0, 0.0, 1.0], "stress_GPa": [-1.25, 0.0, 1.19], "volume_change_per_unit_strain": 0.56, "band_gap_eV": [1.27, 1.285, 1.2], "rise_of_the_valence_top_beyond_its_mean_slope_meV": [59, 0, 34], "what_spin–orbit_coupling_would_add_to_that_rise_meV": [-24, 0, -7], "charge_+1": {"change_in_formation_energy_meV": [50, 0, 41], "the_same_at_the_conduction_band_meV": [35, 0, -43], "mean_distance_from_Ru_to_its_4_nearest_As_Å": [2.368, 2.371, 2.374]}, "charge_0": {"direction": ["[0 1 -1]", null, "[0 1 1]"], "change_in_formation_energy_meV": [-28, 0, -42], "mean_distance_from_Ru_to_its_4_nearest_As_Å": [2.386, 2.389, 2.393]}, "charge_-1": {"direction": ["[1 -1 0]", null, "[1 1 0]"], "change_in_formation_energy_meV": [-101, 0, -54], "mean_distance_from_Ru_to_its_4_nearest_As_Å": [2.405, 2.407, 2.411]}, "(+1/0)_above_the_valence_band_eV": [0.588, 0.666, 0.583], "(0/-1)_above_the_valence_band_eV": [0.982, 1.055, 1.043]}}, "run_times": ["HSE06 relaxation and search for lower states of the perfect supercell, in the DFT code (256 atoms): 90 s on one H200.", "HSE06 relaxation and search for lower states, in the DFT code, 4 runs (256 atoms): 112 to 218 s each on one H100.", "HSE06 relaxations and searches for lower states under strain of the perfect supercell, in the DFT code, 7 runs (256 atoms): 166 to 311 s each on one H200.", "HSE06 relaxations and searches for lower states under strain, in the DFT code, 3 runs (256 atoms): 821 to 1,121 s each on one H100.", "r²SCAN relaxation and search for lower states of the perfect supercell, in the DFT code (256 atoms): 281 s on 32 vCPUs (AMD EPYC).", "r²SCAN relaxation, in the DFT code (256 atoms): 487 s on 32 vCPUs (AMD EPYC 9755).", "r²SCAN relaxation, in the DFT code (256 atoms): 467 s on 16 vCPUs (AMD EPYC 9755).", "HSE06 relaxation, in the DFT code, 2 runs (256 atoms): 31 to 185 s each on one H100.", "DD-r²SCAN relaxation and search for lower states of the perfect supercell, in the DFT code (256 atoms): 122 s on one H200.", "DD-r²SCAN relaxation and search for lower states, in the DFT code, 3 runs (256 atoms): 144 to 163 s each on one H100.", "r²SCAN relaxation and search for lower states, in the DFT code, 3 runs (256 atoms): 917 to 1,083 s each on 32 vCPUs (AMD EPYC 9755)."]}